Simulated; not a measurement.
{"formula": "Li2Pb(OH)6", "space_group": "P2_1/c", "property": "band gap", "method": {"name": "HSE06, without phonons or spin–orbit coupling, but for the values that name the coupling", "program": "dft", "known_error": "In our tests on crystals other than halides to which it gave 4 to 6 eV, HSE06 missed 14 measured band gaps by 0.4 eV on average, nearly always too narrow, and 28 edges of absorption by as much, either way."}, "notes": ["The change that spin–orbit coupling makes to the gap is from HSE06 made self-consistent with it.", "Coordinates of k are in the reciprocal axes of the conventional cell."], "structure": {"cell": {"a": 5.28, "b": 5.538, "c": 10.055, "beta": 114.27}, "sites": [["Li", "4e", 0.4425, 0.255, 0.3455], ["Pb", "2a", 0, 0, 0], ["O", "4e", 0.0924, 0.2468, 0.3621], ["O", "4e", 0.2522, 0.7257, 0.9523], ["O", "4e", 0.4047, 0.0831, 0.1721], ["H", "4e", 0.0568, 0.7509, 0.7355], ["H", "4e", 0.1676, 0.5647, 0.9297], ["H", "4e", 0.4948, 0.6758, 0.3741]], "relaxed_in": "r²SCAN", "starting_structure": "a guess, made by putting other elements into another crystal's structure, and relaxing or resizing it with learned potentials"}, "values": {"band_gap_eV": 4.19, "gap_type": "indirect", "valence_top_at": "zone-boundary point k = (0.5, 0, 0)", "conduction_bottom_at": "Γ", "least_direct_gap_eV": 4.24, "least_direct_gap_at": "Γ", "band_gap_with_spin_orbit_eV": 4.19, "least_direct_gap_with_spin_orbit_eV": 4.25}, "ground_state": {"method": "r²SCAN", "program": "dft", "energy_above_hull_meV_per_atom": 0, "band_gap_eV": 3.15, "band_gap_with_spin_orbit_eV": 3.16, "magnetic_order": "none"}, "run_times": {"this_property": ["HSE06 single point with band energies, 2 runs (30 atoms): 15 s (18 k-points, bands at 1 k-point) and 18 s (24 k-points, bands at 5 k-points) on 16 vCPUs (Intel Xeon).", "HSE06+SOC single point with band energies (30 atoms, 18 k-points, bands at 1 k-point): 2.2 min on 16 vCPUs (Intel Xeon).", "Together these used 45 vCPU-minutes."]}}